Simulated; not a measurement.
{"formula": "FrK2Ag3As2", "space_group": "R-3m", "property": "effective masses", "method": {"name": "r²SCAN+rVV10 without spin–orbit coupling or phonons, as the bare bands' conductivity masses, averaged over each edge's carriers at 300 K", "program": "The DFT code and BoltzTraP2 26.3.1", "known_error": "In our tests against HSE06 with spin–orbit coupling, r²SCAN's mean masses were 8% off for the electrons of 12 semiconductors and 13% off for the holes of nine, which were mostly too light."}, "notes": ["A carrier's mass is the harmonic mean over directions.", "The distance to the next band is the least at one k-point, among the states within 0.1 eV of the edge.", "Spin–orbit coupling on its heavy atoms can change the masses markedly.", "Spin–orbit coupling splits a degenerate valence top, and can make the holes' density-of-states mass lighter.", "Coordinates of k are in the reciprocal axes of the conventional cell.", "The remaining notes are on the crystal's structure and ground state.", "Nearly all the compounds of Fr from which the hull is built are copies of like elements' compounds, so a missing competing phase is likelier than usual.", "The gap in r²SCAN+rVV10 is typically 20 to 30% too narrow, by our tests."], "values": {"electron_mass_mₑ": 0.26, "electron_masses_by_direction_mₑ": {"in the ab plane": 0.22, "along c": 0.43}, "electron_density_of_states_mass_mₑ": 0.26, "effective_density_of_conduction_states_at_300_K_per_cm3": 3.4e+18, "conduction_bottom_at": "zone-boundary point k = (0, 0, 1.5)", "distance_to_the_next_conduction_band_eV": 0.86, "hole_mass_mₑ": 0.59, "hole_masses_by_direction_mₑ": {"in the ab plane": 0.48, "along c": 1.1}, "hole_density_of_states_mass_mₑ": 1.2, "effective_density_of_valence_states_at_300_K_per_cm3": 3.1e+19, "valence_top_at": "zone-boundary point k = (0, 0, 1.5)", "distance_to_the_next_valence_band_eV": 0.0}, "structure": {"cell": {"a": 6.038, "c": 21.746}, "sites": [["Fr", "3a", 0, 0, 0], ["K", "6c", 0, 0, 0.4097], ["Ag", "9d", 0.5, 0, 0.5], ["As", "6c", 0, 0, 0.2521]], "relaxed_in": "r²SCAN+rVV10", "starting_structure": "a guess, made by putting other elements into another crystal's structure, with its cell estimated from like compounds, by learned potentials and a fit to DFT's volumes"}, "ground_state": {"method": "r²SCAN+rVV10", "program": "dft", "energy_above_hull_meV_per_atom": 0, "magnetic_order": "none"}, "notes_on_the_results": {"notes": ["Two bands meet at the valence top, to within 5 meV."]}, "run_times": {"this_property": ["r²SCAN+rVV10 single point with band energies (8 atoms, 50 k-points, bands at 32 k-points): 18 s on 4 vCPUs (AMD EPYC).", "r²SCAN+rVV10 single point with band energies, 5 runs (8 atoms, 50 k-points): from 12 s (bands at 123 k-points) to 22 s (bands at 320 k-points) on 16 vCPUs (AMD EPYC), summing to 80 s.", "BoltzTraP2, band interpolation and Boltzmann transport (8 atoms, 3 bands, 536 irreducible k-points): 19 s on 4 vCPUs (AMD EPYC).", "Together these used 24 vCPU-minutes."]}}